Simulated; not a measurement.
{"formula": "LiCm2IrO6", "space_group": "P2_1/c", "property": "orbital make-up of the electronic states", "method": {"name": "r²SCAN, with Löwdin's projections of the states", "program": "our DFT code", "known_error": "In our tests on 61 crystals, our DFT code and VASP agreed within 0.05 eV on a centre and 1 point on a share nine times in ten, but another choice of orbitals often changes a share by 10 to 60% of itself, and typically moves a centre by 0.1 eV, or by 0.3 for an early metal's d and 0.7 for a metal's p."}, "notes": ["Our DFT code projects the states on free atoms' orbitals, made orthogonal by Löwdin's method, and our own script averages over energy, so counts and shares are approximate.", "A shell's centre is the mean energy of the middle 80% of its filled states, over all its element's atoms, and its marks are the means around their 10% and 90% points. Its count includes its share of the bonds, so a formally empty shell has one too.", "What a shell has below the lowest energy that is counted, as in the 2s bands of N, O and F, is left out, so its count can be short.", "Energies are from the Fermi level, and states are counted down to −12 eV. A shell may have gaps between its marks, so its centre is a mean and needn't be a level. Weight in a distant band can pull a mark far out, and the centre too.", "In reality the 5f states of Cm are much changed by spin–orbit coupling and by correlation, which are left out, so their figures are only a rough guide.", "Densities of states are of both spins, and are converged to about 5%, except beside narrow peaks and in dips. Those at the Fermi level are averaged over about 0.1 eV, so beside a steep edge they take in its tail.", "The rest of the states lies in shells that aren't named, such as most elements' outer s, or in no orbital, as between the atoms. Most metals' empty p shells aren't projected on, so their neighbours' counts and shares take in part of that weight.", "The d shell of Cm is wide enough to take in part of the neighbours' states, so its weight in the filled states and at the Fermi level can be too high.", "These states are calculated without spin–orbit coupling, which would split Ir 5d.", "The remaining notes are on the crystal's structure and ground state.", "Nearly all the compounds of Cm from which the hull is built are copies of like elements' compounds, so a missing competing phase is likelier than usual.", "The ground state's two gaps alone don't show whether spin–orbit coupling has inverted the bands.", "Without a U, r²SCAN can turn an insulating oxide or halide with moments into a metal.", "The magnetic orders were compared without spin–orbit coupling, which is strong on Ir, and can change which is lowest.", "r²SCAN can give a metal moments that are too large, or that the real one lacks, and can choose the wrong order."], "values": {"filled_shells": {"Cm 6d": {"electrons_per_atom": 1.2, "centre_eV": -4.37, "lower_mark_eV": -6.6, "upper_mark_eV": -1.7}, "Cm 5f": {"electrons_per_atom": 7.1, "centre_eV": -1.9, "lower_mark_eV": -3.3, "upper_mark_eV": -1.2}, "Ir 5d": {"electrons_per_atom": 6.4, "centre_eV": -4.62, "lower_mark_eV": -6.8, "upper_mark_eV": -0.6}, "O 2p": {"electrons_per_atom": 4.9, "centre_eV": -3.84, "lower_mark_eV": -6.4, "upper_mark_eV": -1.5}}, "states_at_the_fermi_level_per_eV_per_atom": 0.16, "mean_states_per_eV_per_atom_in_ranges_from_the_fermi_level": {"−1.5 to 0 eV": 0.59, "−0.3 to 0 eV": 0.28, "0 to 0.3 eV": 0.35, "0 to 1.5 eV": 0.13}, "shares_at_the_fermi_level_percent": {"Ir 5d": 49, "O 2p": 37, "Cm 5f": 7, "Cm 6d": 4, "the rest": 3}, "states_at_the_fermi_level_per_eV_per_atom_of_its_element": {"Cm 6d": 0.034, "Cm 5f": 0.056, "Ir 5d": 0.81, "O 2p": 0.1}}, "structure": {"cell": {"a": 5.351, "b": 5.762, "c": 9.275, "beta": 123.91}, "sites": [["Li", "2a", 0, 0, 0], ["Cm", "4e", 0.2278, 0.076, 0.7459], ["Ir", "2d", 0.5, 0, 0.5], ["O", "4e", 0.1451, 0.1852, 0.4508], ["O", "4e", 0.2749, 0.7117, 0.4465], ["O", "4e", 0.3537, 0.0331, 0.2509]], "relaxed_in": "r²SCAN", "starting_structure": "a guess, made by putting other elements into another crystal's structure, with its cell estimated from like compounds, by learned potentials and a fit to DFT's volumes"}, "ground_state": {"method": "r²SCAN", "program": "our DFT code", "energy_above_hull_meV_per_atom": 0, "magnetic_order": "ferrimagnetic"}, "notes_on_the_results": {"notes": ["Within 1.5 eV of the Fermi level the density of states, per eV and atom and averaged over about 0.1 eV, is highest (1.26) at −1.25 eV. It stays above half of that from −2.12 to −0.93 eV, which reaches beyond those 1.5 eV. Within 1.5 eV of the Fermi level it is lowest (0.000) at the upper end of that range."]}, "run_times": {"this_property": ["Our DFT code, r²SCAN single point with density of states (20 atoms, 210 k-points, 1,296-point k-mesh for the density of states, spin-polarised): 4.8 min on 16 vCPUs (Intel Xeon)."]}}